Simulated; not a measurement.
{"reaction": "WH3Br2 + AlH3 → WH4Br + AlH2Br", "what": "Exchange of ligands in the gas: Br on W changes places with H on the Al of AlH3.", "about": "One reaction of two uncharged molecules in the gas. The first is a precursor for atomic layer or chemical vapour deposition, a fragment of one or the product of its earlier exchanges, and the other a co-reactant, etchant, by-product or radical that it may meet. Such reactions run where doses overlap, and are only analogues of those on a surface. The reaction was listed by rule, so the same pair may react faster in another way, and its molecules may never have been made. Each is taken as a monomer, though some, such as BH3 and many of Al's, dimerise. Formulas show which atoms are joined, and no multiple bonds.", "method": {"program": "PySCF 2.15.1, in Gaussian basis sets with density fitting. Elements beyond Kr have scalar-relativistic core potentials, and lighter ones no relativity.", "search": "The learned potential OrbMol-v2 searched each molecule's shapes, conformers and spins. It sought the path from random guesses with the bonds half made, and by drawing the free molecules together, and followed each saddle down on both sides. Isomers of one complex are taken to interconvert freely.", "structures": "The lowest few forms of each molecule and the lowest path's saddles were relaxed in ωB97X-D3(BJ), in def2-TZVP with def2-SVP on C and H. So were that path's intermediates, and the reactants' complex and the deepest one where the potential binds them by over 34 kJ/mol, in one whole spin. That functional also gave the harmonic vibrations (by finite differences), the dipoles, the Mayer bond orders and the Hirshfeld charges, whose free atoms are spherical, spin-restricted Hartree–Fock ones.", "energies": "Single points on those structures in def2-TZVPD, with no counterpoise correction. ωB97M-V is the main method, and each molecule has the spin that is lowest in it. Open shells are unrestricted, and so is a singlet saddle, pair's complex or molecule with a partly filled d shell, where ωB97X-D3(BJ) finds that lower. Those states were tested for stability only in that functional, from which the others start. The d⁰ molecules of Cr, Ru and Os were tested too, unless a doubt says otherwise, but are taken as open shells only where all four functionals prefer that by 8 kJ/mol or more, since exact exchange favours it. Other singlet molecules are restricted and untested. r²SCAN has no exact exchange, and usually puts barriers too low. Spin–orbit coupling is left out, but for the levels of free O, OH and halogen atoms, which are from separate first-order PBE0 runs in our DFT code.", "CCSD(T)": "On restricted Hartree–Fock orbitals with a frozen core, in def2-TZVPP, plus MP2's change on going to def2-QZVPP. It isn't extrapolated to a complete basis. Transition metals' outer s and p shells, and the d shells of Ga to Br and In to I, are correlated in these valence bases with no counterpoise correction, which overbinds their saddles and complexes (by up to 26 kJ/mol, or 39%, in a few tests in MP2).", "thermal_terms": "Ideal gases at 1 bar, of rigid rotors with unscaled harmonic vibrations, each in one conformer. The entropy of modes under about 100 cm⁻¹ is damped by Grimme's formula. All the methods share these terms.", "rates": "Transition-state theory from the free reactants over each saddle, with Eckart's tunnelling. That is in series with their meeting, as hard spheres 5 Å across, and with the products' parting, by detailed balance with such a meeting (or for a single product, with its falling apart at kT/h). They're forward rates, in the limit of high pressure, with any complex in a steady state. An error of 10 kJ/mol changes one eightfold at 300 °C. The shared entropies' error can be tenfold too, and isn't in the spread."}, "known_errors": ["Against measurements on small molecules, ωB97M-V missed three of our five marks. Its reaction enthalpies are off by 7 kJ/mol on average (8%) in 27 cases with no transition metal, which passed, and by 20 (24%) in 14 with one, which missed. Its 16 rates of abstraction are off threefold on average, which passed. Its 12 other rates are off twentyfold, and their changes between like cases by 106%, which missed. The worst are its only two of transition metals: Ti(NMe2)4 with NH3 is ten million times too slow, for no known reason, and Fe(CO)4 with H2, which changes spin, 20,000 times too fast. Its 20 activation energies are off by 7 kJ/mol (42%), which missed. In that order CCSD(T), which lacks that Ti case, is off by 6%, 16%, elevenfold, eightfold and 21%. Four more cases have no calculated rate. Nearly all the rates are of silanes and germanes, and none is of Mo, W, Ru, Rh or Ir, nor of an exchange between centres, a silylation, an addition to an oxo or a transfer of O.", "In 47 random cases with a rate, most of them small, a separate search from other random starts gave one over ten times higher in 1 (2%), by 300,000 times, and over ten times lower in 2.", "DFT refines only the potential's lowest saddle for a stage, unless that fails. "], "molecules": {"WH3Br2": {"spin": "doublet", "reacting_bonds": ["W–Br 2.37 Å, order 1.20"], "charges_e": ["W +0.35"], "dipole_D": 0.26, "symmetry_number": 2}, "AlH3": {"spin": "singlet", "reacting_bonds": ["Al–H 1.59 Å, order 0.95"], "charges_e": ["Al +0.49"], "dipole_D": 0.0, "symmetry_number": 6}, "WH4Br": {"spin": "doublet", "reacting_bonds": ["W–H 1.68 Å, order 0.95"], "charges_e": ["W +0.39"], "dipole_D": 0.77, "symmetry_number": 1}, "AlH2Br": {"spin": "singlet", "reacting_bonds": ["Al–Br 2.25 Å, order 1.18"], "charges_e": ["Al +0.49"], "dipole_D": 1.27, "symmetry_number": 2}}, "reaction_enthalpy_at_298_K_kJ_mol": {"ωB97M-V": -6.9, "PW6B95-D3(BJ)": 0.6, "PBE0-D3(BJ)": -2.8, "r²SCAN-D4": -3.7, "CCSD(T)": 0.7, "range": "7.6 kJ/mol, of values near zero", "signs": "too near zero to tell"}, "of_which_zero_point_kJ_mol": 2.8, "reaction_entropy_at_298_K_J_mol_K": 19.2, "ωB97M-V_reaction_free_energy_at_1_bar_kJ_mol": {"100 °C": -14.4, "200 °C": -16.7, "300 °C": -19.2, "400 °C": -21.7}, "paths": [{"whole_spin": "doublet", "tries": 64, "path": "The lowest found. A lower one may exist.", "stages": [{"no_barrier": "On the potential the free reactants can fall together into the products' complex with no barrier. ωB97X-D3(BJ) single points at 24 places on that approach, from +4 to -205 kJ/mol over those molecules in their lowest spins, show none over 4 kJ/mol, though one between two of them wouldn't show, and that functional and basis tend to bind more than ωB97M-V does."}], "lowest_complexes_found": [{"what": "the products' complex", "enthalpy_over_the_free_reactants_at_298_K_kJ_mol": {"ωB97M-V": -190.1, "PW6B95-D3(BJ)": -194.9, "PBE0-D3(BJ)": -202.7, "r²SCAN-D4": -198.6, "range": "12.6 kJ/mol, 6% of their mean size", "signs": "agree"}, "entropy_at_298_K_J_mol_K": -144.7, "parting": ["W–Br 4.25 Å, order 0.03", "Al–H 2.06 Å, order 0.15"], "forming": ["W–H 1.70 Å, order 0.79", "Al–Br 2.27 Å, order 1.13"], "other_bonds_between_the_two": ["W–Al 2.64 Å, order 0.55", "W–H 1.76 Å, order 0.63", "H–Al 1.74 Å, order 0.40"], "charge_on_the_first_reactants_atoms_e": -0.14, "spin_on_them": 0.96}, {"what": "the reactants' complex", "enthalpy_over_the_free_reactants_at_298_K_kJ_mol": {"ωB97M-V": -152.7, "PW6B95-D3(BJ)": -162.7, "PBE0-D3(BJ)": -164.7, "r²SCAN-D4": -163.5, "range": "12.0 kJ/mol, 7% of their mean size", "signs": "agree"}, "entropy_at_298_K_J_mol_K": -151.6, "parting": ["W–Br 2.40 Å, order 1.15", "Al–H 1.74 Å, order 0.38"], "forming": ["W–H 1.79 Å, order 0.55", "Al–Br 4.49 Å, order 0.00"], "other_bonds_between_the_two": ["W–Al 2.70 Å, order 0.51", "H–Al 1.74 Å, order 0.38"], "charge_on_the_first_reactants_atoms_e": -0.02, "spin_on_them": 0.98}]}], "rates": {"no_saddle": "The methods enter only by the reaction's free energy, so their agreement says nothing of the rate's error.", "°C": [100, 200, 300, 400], "log10_rate_constant_cm3_per_molecule_and_s": {"ωB97M-V": [-9.4, -9.3, -9.3, -9.3], "PW6B95-D3(BJ)": [-9.4, -9.4, -9.3, -9.3], "PBE0-D3(BJ)": [-9.4, -9.4, -9.3, -9.3], "r²SCAN-D4": [-9.4, -9.3, -9.3, -9.3], "CCSD(T)": [-9.5, -9.4, -9.3, -9.3], "range": [0.1, 0.1, 0.0, 0.0]}, "ωB97M-V_log10_chance_per_collision": [0.0, 0.0, 0.0, 0.0], "ωB97M-V_limited_at_300_°C_by": "the reactants' meeting, so this is only a ceiling, and the need to line up can make the real rate far lower"}, "doubts": ["An open 5d shell has strong spin–orbit coupling, which is left out, and can move these energies by tens of kJ/mol.", "Some of these results are doubtful; see the notes after them."], "notes_on_the_results": {"doubts": ["At 100 °C and 1 bar a complex's free energy in ωB97M-V is 121 kJ/mol under both the free reactants' and the products'. So once collisions have cooled it the pair can be held there, and the products may come far more slowly than this rate, which counts only free reactants."]}, "run_times": ["search over shapes, conformers and spins, with the learned potential OrbMol-v2, 4 runs (4 to 6 atoms): 13 to 19 s each on 4 vCPUs (AMD EPYC, Intel Xeon).", "ωB97X-D3(BJ) relaxations and vibrations, and single points in four functionals, in PySCF, 4 runs (6 atoms): 259 to 590 s each on 16 vCPUs (AMD EPYC).", "search for forms with the ligands in other places, with the learned potential OrbMol-v2, 2 runs (6 atoms): 25 to 27 s each on 4 vCPUs (AMD EPYC, Intel Xeon).", "ωB97X-D3(BJ) relaxations and vibrations, and single points in four functionals, in PySCF, 2 runs (4 atoms): 15 to 61 s each on 4 vCPUs (AMD EPYC).", "search for a reaction's path, with the learned potential OrbMol-v2 (10 atoms): 85 s on 16 vCPUs (Intel Xeon).", "ωB97X-D3(BJ) single points along a path, in PySCF (10 atoms): 1,734 s on 8 vCPUs (AMD EPYC).", "ωB97X-D3(BJ) relaxation of a complex, its vibrations, and single points in four functionals, in PySCF, 2 runs (10 atoms): 832 to 1,269 s each on 8 vCPUs (AMD EPYC, Intel Xeon).", "CCSD(T) in a triple-zeta basis, and MP2 in that and a quadruple-zeta one, in PySCF (6 atoms): 1,275 s on 16 vCPUs (AMD EPYC).", "CCSD(T) in a triple-zeta basis, and MP2 in that and a quadruple-zeta one, in PySCF, 2 runs (4 atoms): 7 to 25 s each on 4 vCPUs (AMD EPYC).", "CCSD(T) in a triple-zeta basis, and MP2 in that and a quadruple-zeta one, in PySCF (6 atoms): 270 s on 8 vCPUs (AMD EPYC)."]}